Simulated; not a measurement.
{"series": "Light impurities in NiSi₂, at Ni vacancies", "what_changes": "the guest", "about": "These values are gathered from the members' own records, and the series may have further members that aren't given here. A pair of members is compared in the methods that have both. The methods disagree on it if two put it in opposite orders, each by more than any stated margin, and it's otherwise too close to tell if one is within that margin. Signs are counted likewise. A percentage is null where the mean size is within the margin. Agreement between methods doesn't show that they're right.", "quantities": [{"quantity": "the static solution energy from the guest's element, with the removed atom going to its own pure element, in eV", "methods_and_checks": ["Calculated in VASP, in an ideal crystal, at r²SCAN's structures, which began from learned potentials' searches. The other methods are single points. We found no sound measurement for this sort of guest and host, so these values are unchecked."], "members": [{"member": "H", "note": "The guest's element is taken as H₂ gas.", "r²SCAN": 3.5, "r²SCAN+rVV10": 3.47, "PBEsol": 3.17, "RPBE": 3.2}, {"member": "B", "note": "The guest's element is taken as α-rhombohedral B.", "r²SCAN": 3.47, "r²SCAN+rVV10": 3.45, "PBEsol": 3.15, "RPBE": 2.97}, {"member": "C", "note": "The guest's element is taken as diamond, which is not its standard state.", "r²SCAN": 4.39, "r²SCAN+rVV10": 4.4, "PBEsol": 4.29, "RPBE": 3.97}, {"member": "N", "note": "The guest's element is taken as N₂ gas.", "r²SCAN": 2.82, "r²SCAN+rVV10": 2.71, "PBEsol": 2.61, "RPBE": 2.95}, {"member": "O", "note": "The guest's element is taken as O₂ gas.", "r²SCAN": 0.39, "r²SCAN+rVV10": 0.31, "PBEsol": 0.37, "RPBE": 0.57}, {"member": "F", "note": "The guest's element is taken as F₂ gas. That vacancy isn't a plain one: with the guest a host atom takes another element's site.", "r²SCAN": 1.28, "r²SCAN+rVV10": 1.28, "PBEsol": 1.47, "RPBE": 1.36}, {"member": "P", "note": "The guest's element is taken as P₂ gas, which is not its standard state. That vacancy isn't a plain one: with the guest a host atom takes another element's site.", "r²SCAN": 2.7, "r²SCAN+rVV10": 2.54, "PBEsol": 2.07, "RPBE": 2.34}, {"member": "S", "note": "The guest's element is taken as S₂ gas, which is not its standard state. That vacancy isn't a plain one: with the guest a host atom takes another element's site.", "r²SCAN": 3.68, "r²SCAN+rVV10": 3.52, "PBEsol": 2.96, "RPBE": 3.22}, {"member": "Ar", "note": "The guest's element is taken as Ar gas. That vacancy isn't a plain one: with the guest a host atom takes another element's site.", "r²SCAN": 9.52, "r²SCAN+rVV10": 9.44, "PBEsol": 8.87, "RPBE": 8.83}, {"member": "Br", "note": "The guest's element is taken as Br₂ gas, which is not its standard state. That vacancy isn't a plain one: with the guest a host atom takes another element's site.", "r²SCAN": 6.15, "r²SCAN+rVV10": 6.01, "PBEsol": 5.34, "RPBE": 5.46}], "agreement": {"margin": 0.03, "all methods": {"on_each_member's_sign": {"agree": 10, "disagree": 0}, "on_each_pair's_order": {"agree": 41, "disagree": 2, "too_close_to_tell": 2}}, "r²SCAN+rVV10 against r²SCAN": {"on_each_member's_sign": {"agree": 10, "disagree": 0}, "on_each_pair's_order": {"agree": 44, "disagree": 0, "too_close_to_tell": 1}, "mean_difference": -0.077, "mean_absolute_difference_as_percent_of_the_mean_size": 2.1, "mean_absolute_difference_in_changes_between_members_as_percent_of_their_mean_size": 2.7}, "PBEsol against r²SCAN": {"on_each_member's_sign": {"agree": 10, "disagree": 0}, "on_each_pair's_order": {"agree": 42, "disagree": 2, "too_close_to_tell": 1}, "mean_difference": -0.36, "mean_absolute_difference_as_percent_of_the_mean_size": 10.5, "mean_absolute_difference_in_changes_between_members_as_percent_of_their_mean_size": 14.1}, "RPBE against r²SCAN": {"on_each_member's_sign": {"agree": 10, "disagree": 0}, "on_each_pair's_order": {"agree": 42, "disagree": 0, "too_close_to_tell": 3}, "mean_difference": -0.303, "mean_absolute_difference_as_percent_of_the_mean_size": 10.1, "mean_absolute_difference_in_changes_between_members_as_percent_of_their_mean_size": 13.4}}}, {"quantity": "the static binding energy of an interstitial guest to the vacancy, positive where they attract, in eV", "methods_and_checks": ["Calculated in VASP, in an ideal crystal, at r²SCAN's structures, which began from learned potentials' searches. The other methods are single points. We found no sound measurement for this sort of guest and host, so these values are unchecked."], "members": [{"member": "H", "r²SCAN": 0.73, "r²SCAN+rVV10": 0.68, "PBEsol": 0.5, "RPBE": 0.68}, {"member": "B", "r²SCAN": 2.79, "r²SCAN+rVV10": 2.84, "PBEsol": 2.62, "RPBE": 2.45}, {"member": "C", "r²SCAN": 1.58, "r²SCAN+rVV10": 1.6, "PBEsol": 1.5, "RPBE": 1.42}, {"member": "N", "r²SCAN": 1.21, "r²SCAN+rVV10": 1.24, "PBEsol": 1.18, "RPBE": 1.07}, {"member": "O", "r²SCAN": 1.1, "r²SCAN+rVV10": 1.11, "PBEsol": 1.03, "RPBE": 0.98}, {"member": "F", "note": "That vacancy isn't a plain one: with the guest a host atom takes another element's site.", "r²SCAN": 0.92, "r²SCAN+rVV10": 0.78, "PBEsol": 0.38, "RPBE": 0.81}, {"member": "P", "note": "That vacancy isn't a plain one: with the guest a host atom takes another element's site.", "r²SCAN": 3.09, "r²SCAN+rVV10": 3.09, "PBEsol": 2.85, "RPBE": 2.73}, {"member": "S", "note": "That vacancy isn't a plain one: with the guest a host atom takes another element's site.", "r²SCAN": 2.2, "r²SCAN+rVV10": 2.21, "PBEsol": 2.05, "RPBE": 1.97}, {"member": "Ar", "note": "That vacancy isn't a plain one: with the guest a host atom takes another element's site.", "r²SCAN": 3.36, "r²SCAN+rVV10": 3.32, "PBEsol": 2.76, "RPBE": 2.8}, {"member": "Br", "note": "That vacancy isn't a plain one: with the guest a host atom takes another element's site.", "r²SCAN": 3.38, "r²SCAN+rVV10": 3.35, "PBEsol": 2.97, "RPBE": 2.87}], "agreement": {"margin": 0.03, "all methods": {"on_each_member's_sign": {"agree": 10, "disagree": 0}, "on_each_pair's_order": {"agree": 42, "disagree": 2, "too_close_to_tell": 1}}, "r²SCAN+rVV10 against r²SCAN": {"on_each_member's_sign": {"agree": 10, "disagree": 0}, "on_each_pair's_order": {"agree": 44, "disagree": 0, "too_close_to_tell": 1}, "mean_difference": -0.014, "mean_absolute_difference_as_percent_of_the_mean_size": 1.9, "mean_absolute_difference_in_changes_between_members_as_percent_of_their_mean_size": 4.8}, "PBEsol against r²SCAN": {"on_each_member's_sign": {"agree": 10, "disagree": 0}, "on_each_pair's_order": {"agree": 42, "disagree": 2, "too_close_to_tell": 1}, "mean_difference": -0.252, "mean_absolute_difference_as_percent_of_the_mean_size": 12.4, "mean_absolute_difference_in_changes_between_members_as_percent_of_their_mean_size": 18.5}, "RPBE against r²SCAN": {"on_each_member's_sign": {"agree": 10, "disagree": 0}, "on_each_pair's_order": {"agree": 44, "disagree": 0, "too_close_to_tell": 1}, "mean_difference": -0.258, "mean_absolute_difference_as_percent_of_the_mean_size": 12.7, "mean_absolute_difference_in_changes_between_members_as_percent_of_their_mean_size": 16.5}}}]}